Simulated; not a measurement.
{"property": "local vibrational modes of a defect", "host": "bixbyite Y₂O₃", "formula": "Y2O3", "defect": "N on a site of O paired with N on a site of O", "symbol": "N_O–N_O", "charge": "+3", "space_group_of_the_host": "Ia-3", "series": ["Local modes of N on a site of O paired with another defect, in bixbyite Y₂O₃", "Local modes of N_O–N_O in bixbyite Y₂O₃, by charge", "Local modes of N_O–N_O(+3) across hosts"], "method": "Every value is calculated by DFT, and not measured, in the plane-wave PAW program VASP 6.6.1, and is in the meta-GGA r²SCAN unless it's under another method's name. The cell has 80 sites, on the lattice of r²SCAN in our DFT code, with one mean-value k-point, a cutoff of 500 eV and the PAW files N_GW_new, O_GW_new and Y_sv. Its charge has a uniform background, and its forces no correction for that. Each run began with a rough one in PBEsol, from neutral atoms, whose mismatch in charge can set off a BRMIX warning there. The form and spin that it starts from were the lowest at this charge in HSE06, in a search of many sites, shapes and spins in our DFT code, on an earlier build, in which this charge is stable for some Fermi levels. That leaves out states whose carrier spreads into the host's bands. Such a search misses a lower form in about 4% of cases. r²SCAN relaxed that start, and moved each light atom (N#2 and N#1) by ±0.02 Å along three axes. The other force constants began as the perfect supercell's in r²SCAN, with guessed springs for new bonds. Those that a local mode needs were then calculated, by further moves along it, until at least 95% of it lay along calculated moves. That analysis is by our own code. To compare methods, the screened hybrid HSE06 and the GGAs PBEsol and RPBE were each set to relax the defect in that cell, and to move it there along the highest of those modes, up to three (only the highest of a degenerate set), allowing for a small change in their shape. All keep that one lattice. Each method's own would change its values. There is no dispersion term, spin–orbit coupling, temperature or zero-point expansion of the lattice.", "lab_check": "For modes of heavier atoms, r²SCAN passed a check against 45 measured lines in semiconductors, with none in an oxide. It found no mode for one. Its harmonic values of the rest were 2.0% off on average and 9% at worst, and its changes between defects in one host were 8% off, with the right sign in 269 of the 270 that were over 3%. HSE06 was about 2% off, and PBEsol and RPBE 3 to 4% too low. Over both H and heavier atoms, 45 isotope shifts were 4.6% off. Most of the measured lines were read in abstracts, reviews and tables, and no mode in a gap of the host's bands was among them.", "known_error": "In 95 defects in oxides, nitrides and other crystals with wide gaps, a cell of about twice this size changed local modes by 0.5% on average and 2.6% at most, but for one that relaxed otherwise. A 2×2×2 k-mesh changed those of about 120 defects by 0.2% on average and 3% at most. Harder PAW files at 950 eV changed 115 defects' modes by 0.5% on average and 7% at most. Moving every atom changed three defects' by at most 0.2%. A mode near a band's edge can count as local in one cell and not in another, and one can be missed if it's weakly localised, above all in a gap, or if it lies mostly on a displaced neighbour. Under 1,000 cm⁻¹ HSE06's values, which come from its forces, are now and then rough. ", "definitions": "A local mode here lies outside the perfect crystal's phonon bands (over 1% above their top, or in a gap and 2.5% clear of them), and has at least 30% of its kinetic energy on the light atoms and their neighbours. The defect's other atoms may have modes of their own, which are given apart, and only where they were calculated and lie over 2% above the bands. The point group is that of the atoms within about 3 Å of the defect, to 0.05 Å. Modes that it makes degenerate are given as one, at their mean, since the cell's shape and its k-points can split them, and can lower the point group too. Wavenumbers are harmonic unless they're called anharmonic, and are for each element's commonest isotope. Whether a mode shows in infrared absorption or Raman scattering isn't calculated. A light atom's force constants and own wavenumbers are with every other atom held, along its three principal axes, and aren't lines of a spectrum. Its quartiles are those of the wavenumbers among which its kinetic energy along that axis is shared once all atoms move. Inside the host's bands these are rough, since they rest mostly on the perfect crystal's force constants, and are no sharp lines. A small v is a vacancy.", "structure_in_r²SCAN": {"shape": "One N lies 0.97 Å from a 4-fold site of O, with 1 N at 1.18 Å, 3 Y at 2.43 to 2.74 Å and 3 O at 2.89 to 3.08 Å. One N lies between the sites, with 1 N at 1.18 Å, 3 Y at 2.42 to 2.95 Å and 2 O at 2.86 to 2.92 Å. A 4-fold site of O is empty, 2.23 Å from the N and 1.12 Å from the N. Those two atoms are 1.18 Å apart.", "point_group": "C1", "atoms_Å": {"N#1": "0.000 0.000 0.000", "N#2": "-0.675 -0.967 0.007", "Y#3": "-0.553 -0.377 -2.335", "Y#4": "-0.464 -3.201 1.215", "Y#5": "2.291 -0.161 1.238", "Y#6": "-0.577 2.399 1.197", "Y#7": "-3.347 -0.642 1.215"}, "largest_force_left_eV/Å": 0.009}, "electrons_in_r²SCAN": {"net_spin_μB": 1, "moments_in_the_atoms'_spheres_μB": {"N#1": 0.29, "N#2": 0.3, "Y#3": 0.06}, "least_gap_within_one_spin_at_the_k_point_eV": 0.92, "energies_of_other_net_spins_above_it_unrelaxed_eV": {"3 μB": 2.51}}, "top_of_the_host's_phonon_bands_in_r²SCAN": "619 cm⁻¹, from the force constants of a perfect cell of 160 sites. Those lack the long-range field of the longest longitudinal optical waves, which may lie higher, or in a gap. Without that field a gap among the optical bands can also close, and a mode in it then isn't listed.", "local_modes": [{"r²SCAN_wavenumber_cm⁻¹": 1880, "degeneracy": 1, "lies": "204% above the host's phonon bands", "motion": "It mainly stretches N#1–N#2.", "shares_of_its_kinetic_energy": {"N#2": 0.5, "N#1": 0.5}, "moves_for_a_longest_of_1": {"N#1": "0.57 0.81 0.00", "N#2": "-0.57 -0.82 0.01"}, "changes_of_bonds_with_those_moves": {"N#1–N#2": 2.0, "N#2–Y#3": 0.24, "N#2–Y#4": -0.68, "N#2–Y#7": -0.43, "N#1–Y#3": 0.26, "N#1–Y#5": -0.45, "N#1–Y#6": -0.59}, "direction_of_N#2's_move": "10° from a ⟨110⟩ direction", "isotopes_in_r²SCAN": [{"change": "¹⁵N in place of ¹⁴N at N#2 and N#1", "wavenumber_cm⁻¹": 1817, "shift_cm⁻¹": -63.6}], "by_method_cm⁻¹": {"r²SCAN": 1880, "HSE06": 1992, "PBEsol": 1833, "RPBE": 1812}, "methods'_range_as_%_of_their_mean": 9.6}], "light_atoms_in_r²SCAN": [{"atom": "N#2", "neighbours_Å": {"N#1": 1.179, "Y#3": 2.419, "Y#4": 2.549, "Y#7": 2.951}, "principal_axes": [{"axis": "-0.57 -0.82 0.02", "force_constant_eV/Å²": 92.2, "own_wavenumber_cm⁻¹": 1338, "quartiles_cm⁻¹": [130, 1880, 1880]}, {"axis": "0.17 -0.08 0.98", "force_constant_eV/Å²": 6.74, "own_wavenumber_cm⁻¹": 362, "quartiles_cm⁻¹": [340, 390, 400]}, {"axis": "-0.81 0.56 0.18", "force_constant_eV/Å²": 1.45, "own_wavenumber_cm⁻¹": 168, "quartiles_cm⁻¹": [120, 150, 180]}]}, {"atom": "N#1", "neighbours_Å": {"N#2": 1.179, "Y#3": 2.429, "Y#5": 2.609, "Y#6": 2.742}, "principal_axes": [{"axis": "-0.57 -0.82 -0.01", "force_constant_eV/Å²": 91.4, "own_wavenumber_cm⁻¹": 1332, "quartiles_cm⁻¹": [130, 450, 1880]}, {"axis": "0.08 -0.07 0.99", "force_constant_eV/Å²": 6.24, "own_wavenumber_cm⁻¹": 348, "quartiles_cm⁻¹": [330, 360, 390]}, {"axis": "-0.81 0.57 0.10", "force_constant_eV/Å²": 1.29, "own_wavenumber_cm⁻¹": 159, "quartiles_cm⁻¹": [100, 140, 180]}]}], "bonds_by_method_Å": {"N#1–N#2": {"r²SCAN": 1.179, "HSE06": 1.17, "PBEsol": 1.186, "RPBE": 1.191}}, "host_crystal": {"primitive_cell_Å": ["5.3045 5.3045 5.3045", "5.3045 -5.3045 -5.3045", "-5.3045 5.3045 -5.3045"], "supercell_matrices": {"80 sites": [[1, 0, 1], [0, 1, 1], [-1, -1, 0]]}}, "run_times": ["r²SCAN relaxation, force constants and local modes, in VASP, in the small cell (80 atoms): 1,583 s on 32 vCPUs (AMD EPYC).", "HSE06 relaxation and displacements, in VASP, in the small cell (80 atoms): 5,180 s on 32 vCPUs (AMD EPYC).", "PBEsol relaxation and displacements, in VASP, in the small cell (80 atoms): 2,243 s on 16 vCPUs (AMD EPYC).", "RPBE relaxation and displacements, in VASP, in the small cell (80 atoms): 1,709 s on 16 vCPUs (AMD EPYC).", "r²SCAN single point at another spin, in VASP, in the small cell (80 atoms): 482 s on 16 vCPUs (AMD EPYC)."]}